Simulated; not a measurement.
{"property": "nucleation of a metal on a surface: a small cluster, flat against heaped", "metal": "Au", "atoms": 2, "substrate": "TiN(111), with a full layer of NH in the places of the next N", "series": ["Au clusters on TiN(111), with a full layer of NH in the places of the next N, by the number of atoms", "Clusters of 2 atoms on TiN(111), with a full layer of NH in the places of the next N, by the metal", "Clusters of 2 Au atoms, by the substrate"], "slab": "The slab was cut from the bulk crystal, with 7 atomic layers, of which 4 are Ti. The lowest 3 are held at the bulk's places. A held layer of O covers its back. Its cell has 120 atoms. The full, ordered layer is an idealised ending.", "method": "Plane-wave PAW DFT, with a dipole correction, a 3×3 k-mesh and 0.15 eV of Gaussian smearing, from which the energies are extrapolated to none. r²SCAN+rVV10 (cutoff 570 eV) chose the structures. RPBE (510 eV) and PBEsol (510 eV) relaxed those again wherever they give a value, with no wider search. All are on r²SCAN+rVV10's lattice. In the DFT code each final energy had a search for lower electronic states with collinear spins, which doesn't try every magnetic order. There is no spin–orbit, zero-point or thermal term, and no vibrations were calculated. The free atom is in each method's lowest state, which needn't be the real atom's.", "search": "The learned potentials PET-MAD-S v1.6.0 and PET-OMat-S v1.0.0 (with D3) and a third one relaxed 350 random, grown and altered starts, and any that split or came within 4.3 Å of its periodic image was dropped. r²SCAN+rVV10 at 450 eV on a 2×2 k-mesh shifted off Γ began to relax 16 of their low structures, and went on with 8, of which 4 had the full settings. A potential also chose some of the relaxations' steps, but every structure here ends on DFT's own forces (at most 0.06 eV/Å, or 0.08 in the other relaxed methods).", "definitions": "A cluster is heaped if an atom sits on top of others, or stands over 1.2 Å above one and clearly further from the slab, so an upright one counts. Any other is called flat, and can be tilted, puckered or even three-dimensional. Either may be a saddle. One under which a bond of the slab has parted counts apart, as reacted. Reactions, alloying and defects weren't searched for. But for their difference, the energies are of the lower of flat and heaped, and a positive binding is a gain.", "known_errors": "This method missed our own marks against measurements. In r²SCAN+rVV10, dimers' binding on metals had a median error of 47% (0.09 eV; always guessing the measured median gives 34%), too strong in 6 of 14, with the right sign in 10 of 11 changes over 0.1 eV. Lone atoms' binding, nearly all on metals, had a median error of 26% (0.53 eV; always guessing the measured median gives 15%), too strong in 21 of 26, with the right sign in 48 of 62 changes over 0.1 eV. Whether the flat cluster of six is the lower gave the observed wetting in 50 of 59 pairs, and wrongly said 'wets' in 9 and 'does not wet' in 0, while guessing that metals alone are wetted gets 50. No nitride, silica or passivated face was among these. A search of twice the effort from another seed, on 25 random pairs of this sort, ended over 0.1 eV lower for 8 of 129 structures and as much higher for 1 (by at most 1.2 eV, or 11% of that one's binding against free atoms). It found 6 forms that the first hadn't, and missed 3. With a denser mesh (and a metal one layer thicker) or a wider sheet, the binding per atom of 12 clusters of four against free atoms moved by at most 0.09 eV (2%). Heaped less flat moved by at most 0.11 eV (10% of its mean size), but for one case whose new search missed the lowest heap, by 2.0 eV.", "doubts": ["Some of these results are doubtful; see the notes after them."], "energies_eV": {"heaped less flat, for the whole cluster (positive if flat is lower)": {"r²SCAN+rVV10": -0.26, "RPBE": -0.1, "PBEsol": -0.44}, "binding per atom, against lone adatoms": {"r²SCAN+rVV10": 0.32, "RPBE": 0.2, "PBEsol": 0.33}, "binding of the last atom, against a lone adatom": {"r²SCAN+rVV10": 0.63, "RPBE": 0.39, "PBEsol": 0.67}, "energy per atom over the bulk metal": {"r²SCAN+rVV10": 1.79, "RPBE": 1.13, "PBEsol": 1.67}, "binding per atom, against free atoms": {"r²SCAN+rVV10": 2.03, "RPBE": 1.33, "PBEsol": 2.06}}, "agreement_on_the_sign": {"heaped less flat, for the whole cluster (positive if flat is lower)": "all 3 methods agree", "binding per atom, against lone adatoms": "all 3 methods agree"}, "structures_in_r²SCAN+rVV10": {"surface_cell_ang": [[10.35, 0.0], [-5.17, 8.96]], "flat": {"shape": "a line", "raised_atoms": 0, "distances_between_neighbours_ang": [2.57], "each_atom's_nearest_in_the_slab_ang": ["H 2.34, H 2.36", "H 2.26, H 2.40"], "heights_over_the_clean_slab's_highest_atom_but_H_ang": [2.91, 2.91], "largest_move_of_a_slab_atom_but_H_ang": 0.04, "bader_charge_e": -0.57, "atoms'_Hirshfeld_moments_muB": [0.3, 0.3], "moment_of_the_cell_muB": 0.8, "work_function_eV": 4.64, "binding_within_the_cluster_lifted_off_and_frozen_eV": 2.41, "binding_of_that_frozen_cluster_to_the_slab_eV": 1.38, "distance_to_its_periodic_image_ang": 8.1, "atoms_from_its_middle_ang": ["Au -1.18 -0.51 0.00", "Au 1.18 0.51 0.00"], "nearest_slab_atoms_ang": ["H 2.27 -0.02 -1.90", "H -0.21 -1.46 -1.91", "H -2.52 -0.13 -1.90", "H -0.06 1.29 -1.91", "H 2.39 2.80 -1.90", "N 2.45 -0.09 -2.93", "N -0.14 -1.58 -2.94", "N -2.71 -0.09 -2.92", "N -0.14 1.40 -2.93"]}, "heaped": {"shape": "a line", "raised_atoms": 1, "distances_between_neighbours_ang": [2.49], "each_atom's_nearest_in_the_slab_ang": ["H 3.39", "N 2.12, H 2.31"], "heights_over_the_clean_slab's_highest_atom_but_H_ang": [4.06, 1.96], "largest_move_of_a_slab_atom_but_H_ang": 0.13, "bader_charge_e": -0.23, "atoms'_Hirshfeld_moments_muB": [0.0, 0.0], "moment_of_the_cell_muB": 0.0, "work_function_eV": 4.18, "binding_within_the_cluster_lifted_off_and_frozen_eV": 2.47, "binding_of_that_frozen_cluster_to_the_slab_eV": 1.59, "distance_to_its_periodic_image_ang": 9.3, "atoms_from_its_middle_ang": ["Au -0.66 0.04 1.05", "Au 0.66 -0.04 -1.05"], "nearest_slab_atoms_ang": ["N 1.72 -0.09 -2.90", "H 2.58 -0.18 -2.34", "H -1.01 1.47 -2.00", "H -0.99 -1.64 -1.99", "N -0.96 1.43 -3.02", "N -0.96 -1.62 -3.01", "Ti -0.05 -0.09 -3.99", "H 1.63 2.81 -2.00", "H 1.63 -3.00 -2.00"]}}, "lone_adatom": {"binding_against_the_free_atom_eV": {"r²SCAN+rVV10": 1.71, "RPBE": 1.13, "PBEsol": 1.72}, "in_r²SCAN+rVV10": {"each_atom's_nearest_in_the_slab_ang": ["H 2.22, H 2.22, H 2.22"], "heights_over_the_clean_slab's_highest_atom_but_H_ang": [2.69], "largest_move_of_a_slab_atom_but_H_ang": 0.05, "bader_charge_e": -0.55, "atoms'_Hirshfeld_moments_muB": [0.0], "moment_of_the_cell_muB": 0.0, "work_function_eV": 4.43}}, "free_atom's_unpaired_electrons": {"r²SCAN+rVV10": 1.0, "RPBE": 1.0, "PBEsol": 1.0}, "bulk_metal_cohesive_energy_eV": {"r²SCAN+rVV10": 3.82, "RPBE": 2.46, "PBEsol": 3.73}, "clean_slab_in_r²SCAN+rVV10": {"work_function_eV": 2.51}, "notes_on_the_results": {"doubts": ["The lone adatom is only metastable. A separate search found one that stretches or opens a bond of the surface, and is more strongly bound by 0.83 eV in r²SCAN+rVV10 (33% of its binding) and 0.43 eV in RPBE (27% of its binding)."]}, "run_times": ["relaxations with a learned potential, and not DFT, 6 runs (121 to 122 atoms): 1 to 11 s each on one shared H100.", "search for a cluster's structures on the learned potential PET-MAD-S v1.6.0, 2 runs (121 to 122 atoms): 194 to 496 s each on 8 vCPUs (AMD EPYC).", "search for a cluster's structures on the learned potential PET-OMat-S v1.0.0, 2 runs (121 to 122 atoms): 100 to 274 s each on 8 vCPUs (Intel Xeon).", "r²SCAN+rVV10 points of a first look at a cluster, in the DFT code, 5 runs (121 to 122 atoms): 124 to 198 s each on 8 vCPUs (AMD EPYC 9755).", "r²SCAN+rVV10 points of a first look at a cluster (first steps chosen on PET-MAD-S v1.6.0, corrected to them), in the DFT code, 11 runs (121 to 122 atoms): 150 to 303 s each on 8 vCPUs (AMD EPYC 9755, Intel Xeon).", "r²SCAN+rVV10 points of a first look at a cluster (first steps chosen on PET-OMat-S v1.0.0, corrected to them), in the DFT code, 8 runs (121 to 122 atoms): 120 to 219 s each on 8 vCPUs (AMD EPYC 9755).", "r²SCAN+rVV10 points that relax a cluster (first steps chosen on PET-OMat-S v1.0.0, corrected to them), in the DFT code, 3 runs (122 atoms): 158 to 206 s each on 8 vCPUs (AMD EPYC 9755, Intel Xeon).", "r²SCAN+rVV10 points that relax a cluster, with the search for lower states (first steps chosen on PET-MAD-S v1.6.0, corrected to them), in the DFT code, 3 runs (121 to 122 atoms): 411 to 2,246 s each on 32 vCPUs (AMD EPYC, AMD EPYC 9755).", "r²SCAN+rVV10 points that relax a cluster, with the search for lower states (first steps chosen on PET-OMat-S v1.0.0, corrected to them), in the DFT code, 5 runs (121 to 122 atoms): 515 to 1,740 s each on 32 vCPUs (AMD EPYC 9755, Intel Xeon).", "RPBE points that relax a cluster, with the search for lower states (first steps chosen on PET-OMat-S v1.0.0, corrected to them), in the DFT code, 4 runs (121 to 122 atoms): 237 to 1,120 s each on 32 vCPUs (AMD EPYC, AMD EPYC 9755, Intel Xeon).", "PBEsol points that relax a cluster, with the search for lower states (first steps chosen on PET-OMat-S v1.0.0, corrected to them), in the DFT code, 4 runs (121 to 122 atoms): 256 to 451 s each on 32 vCPUs (AMD EPYC 9755, Intel Xeon).", "r²SCAN+rVV10 single points of a cluster lifted off its slab, with the search for lower states, in the DFT code, 2 runs (2 atoms): 71 to 79 s each on 8 vCPUs (AMD EPYC 9755).", "r²SCAN+rVV10 relaxation of a clean slab (120 atoms): 692 s on 16 vCPUs (AMD EPYC).", "test of whether clusters break a slab's bonds, on the learned potential PET-MAD-S v1.6.0 (124 atoms): 96 s on 4 vCPUs (Intel Xeon).", "test of whether clusters break a slab's bonds, on the learned potential PET-OMat-S v1.0.0 (124 atoms): 86 s on 4 vCPUs (Intel Xeon).", "drawing of a cluster's random starts, 14 runs (121 to 126 atoms): 2 to 4 s each on 4 vCPUs (AMD EPYC).", "RPBE relaxation of a clean slab, 2 runs (120 atoms): 38 to 334 s each on 16 vCPUs (AMD EPYC).", "PBEsol relaxation of a clean slab, 2 runs (120 atoms): 32 to 488 s each on 16 vCPUs (AMD EPYC).", "r²SCAN+rVV10 points of a first look at a cluster, in the DFT code, 2 runs (121 atoms): 106 to 153 s each on 16 vCPUs (AMD EPYC).", "r²SCAN+rVV10 points of a first look at a cluster (first steps chosen on PET-MAD-S v1.6.0, corrected to them), in the DFT code, 4 runs (121 atoms): 113 to 161 s each on 16 vCPUs (AMD EPYC).", "r²SCAN+rVV10 points of a first look at a cluster (first steps chosen on PET-OMat-S v1.0.0, corrected to them), in the DFT code, 2 runs (121 atoms): 110 to 139 s each on 16 vCPUs (AMD EPYC).", "r²SCAN+rVV10 single point of a clean slab, with the search for lower states, in the DFT code (120 atoms): 628 s on 16 vCPUs (AMD EPYC).", "r²SCAN+rVV10 states of a free atom in the DFT code (1 atoms): 41 s on 8 vCPUs (AMD EPYC).", "r²SCAN+rVV10 relaxation of a bulk metal in the DFT code (1 atoms): 11 s on 8 vCPUs (AMD EPYC).", "RPBE single point of a clean slab, with the search for lower states, in the DFT code (120 atoms): 284 s on 16 vCPUs (AMD EPYC).", "RPBE states of a free atom in the DFT code (1 atoms): 12 s on 8 vCPUs (AMD EPYC).", "RPBE relaxation of a bulk metal in the DFT code (1 atoms): 10 s on 8 vCPUs (AMD EPYC).", "PBEsol single point of a clean slab, with the search for lower states, in the DFT code (120 atoms): 279 s on 16 vCPUs (AMD EPYC).", "PBEsol states of a free atom in the DFT code (1 atoms): 11 s on 8 vCPUs (AMD EPYC).", "PBEsol relaxation of a bulk metal in the DFT code (1 atoms): 8 s on 8 vCPUs (AMD EPYC)."]}